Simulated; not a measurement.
{"property": "how strain changes a point defect's energies", "host": "rock-salt MgO", "formula": "MgO", "defect": "Li on a site of Mg paired with Ti on a site of Mg", "symbol": "Li_Mg–Ti_Mg", "method": "Plane-wave PAW DFT, in a supercell of 160 sites with one k-point away from Γ, Gaussian smearing of 0.01 eV and no symmetry, at 0 K and without vibrations, dispersion or spin–orbit coupling. Each charge starts from its own lowest site, structure and spin, which a search of many sites, rebonded shapes and random moves had found in r²SCAN and HSE06, without strain and with an older build. HSE06 relaxed the atoms to 0.005 eV/Å without strain, and to 0.01 at each strain of the series. DD-r²SCAN and r²SCAN each moved the atoms again, without strain. Each method has its own lattice and elastic constants, and its cutoff's middle is 510 eV in HSE06, 570 eV in DD-r²SCAN and 570 eV in r²SCAN. DD-r²SCAN is a dielectric-dependent global hybrid on r²SCAN, whose 33.3% of exact exchange is the inverse of r²SCAN's optical permittivity. G₀W₀ gives only the slope of the host's gap, on r²SCAN's orbitals and lattice and among 6×6×6 k-points. Each relaxed cell was searched for lower electronic states, with an open shell's net spin held. A strained one starts from the unstrained structure and magnetic order, so another form may come lower under strain. Dipoles come from the stress less the perfect supercell's, averaged over the defect's own symmetry. Charged formation energies have Kumagai and Oba's correction, with r²SCAN's static permittivity and its slope in the strain. Their dipoles take the band edge's own slope, in place of the program's estimated offset.", "known_error": "Against measurements, and as a share of their mean size, HSE06 missed the volumes of 12 dopants in Si, Ge, GaAs and diamond by 20% on average, the pressure shifts of 16 levels in Si, Ge, GaAs and InP by 19%, and the traceless dipoles of 6 defects in Si and diamond by 26%, with every clear sign right. Most of those levels' shifts are largely the band's own. No other host was checked, and so no oxide or nitride.", "definitions": "Strain and stress are positive in tension. The conventional cell's a lies along x and its b in the plane of x and y, and tensors are listed as xx, yy, zz, yz, xz and xy. The elastic dipole is minus the formation energy's slope in the strain, with the atoms' chemical potentials fixed. The relaxation volume is that energy's slope in the pressure, where 1 Å³ is 6.24 meV/GPa. It's the crystal's change of volume at a fixed number of sites. An atom's listed neighbours are only its nearest, and may leave out bonds that are over about a tenth longer. A charged defect's values depend on where its electrons go, and have the Fermi level tied to the valence band's top unless they name the conduction band. Where a strain splits either edge, dipoles and slopes take its mean, while the series takes the highest valence state and the lowest conduction one. Under biaxial strain the crystal is a film on the named plane with a free face, and under uniaxial stress a bar along the named direction with free sides, both by linear elasticity. Slopes are for the printed orientation under each equivalent plane or direction. The series takes at each sign the one that lowers the energy most, as if the defect could turn. Each charge is oriented and turned by itself, so the difference of two charges' printed slopes needn't be a level's.", "notes": ["All the methods share a supercell and k-point that needn't have the host's symmetry. Where an unpaired electron has nearly equal orbitals to choose from, that can pick one or turn the dipole."], "host_crystal": {"space_group": "Fm-3m", "a_b_c_Å": {"HSE06": [4.202, 4.202, 4.202], "DD-r²SCAN": [4.166, 4.166, 4.166], "r²SCAN": [4.204, 4.204, 4.204]}, "volume_per_atom_Å3": {"HSE06": 9.27, "DD-r²SCAN": 9.04, "r²SCAN": 9.29}, "bulk_modulus_GPa": {"HSE06": 167, "DD-r²SCAN": 181, "r²SCAN": 167}, "elastic_constants_in_HSE06_GPa": {"C11": 306, "C12": 97, "C44": 155}, "band_gap_eV": {"HSE06": 6.55, "DD-r²SCAN": 8.94, "r²SCAN": 5.69}, "gap_under_pressure_meV_per_GPa": {"HSE06": 64.5, "DD-r²SCAN": 64.7, "r²SCAN": 61.2, "G₀W₀": 73.0}, "dipole_to_add_per_unit_charge_for_the_conduction_band_in_HSE06_eV": [10.8, 10.8, 10.8, 0.0, 0.0, 0.0]}, "states": [{"charge": 1, "net_spin_μB": 0, "structure_in_HSE06": {"point_group_within_0.1_Å": "mm2", "in_words": "One Li has 6 O at 2.05 to 2.25 Å and 5 Mg at 2.81 to 2.88 Å, and lies on a site of Mg, which in the perfect crystal has 6 neighbours at a mean 2.10 Å. One Ti has 6 O at 1.91 to 2.05 Å, and lies on a site of Mg, which in the perfect crystal has 6 neighbours at a mean 2.10 Å.", "nearest_atoms_Å": ["Li -1.07 0.00 -1.07", "Ti 1.07 0.00 1.07", "O 1.17 0.00 -0.84", "O -0.84 0.00 1.17", "O 1.12 1.98 1.12", "O 1.12 -1.98 1.12", "O -3.12 0.00 -0.97", "O 3.12 0.00 1.13", "O -0.97 0.00 -3.11", "O 1.13 0.00 3.12", "O -0.97 -2.15 -0.97", "O -0.97 2.15 -0.97", "Mg -3.06 0.00 -3.05", "Mg -3.06 2.08 -0.98", "Mg -0.98 2.08 -3.05", "Mg -0.98 -2.08 -3.05", "Mg -3.06 -2.08 -0.98"]}, "Bader_charges_and_volumes_in_HSE06": "Li +0.89 e and 2.9 Å³; Ti +2.39 e and 6.7 Å³; the perfect host's Mg +1.74 e and 4.5 Å³; the perfect host's O -1.74 e and 14.1 Å³", "elastic_dipole_eV": {"HSE06": [-0.5, 0.5, -0.5, 0.0, 0.4, 0.0], "DD-r²SCAN": [-0.4, 0.6, -0.4, 0.0, 0.4, 0.0], "r²SCAN": [-0.2, 0.7, -0.2, 0.0, 0.4, 0.0]}, "relaxation_volume_Å3": {"HSE06": -0.2, "DD-r²SCAN": 0.0, "r²SCAN": 0.1}, "relaxation_volume_with_the_Fermi_level_at_the_conduction_band_Å3": {"HSE06": 10.2, "DD-r²SCAN": 10.3, "r²SCAN": 9.9}, "slopes_of_the_formation_energy": {"meV_per_%_of_biaxial_strain": {"(0 0 1), (1 0 0)": {"HSE06": -3, "DD-r²SCAN": -5, "r²SCAN": -6}, "(0 1 0)": {"HSE06": 13, "DD-r²SCAN": 11, "r²SCAN": 9}}, "meV_per_%_of_strain_under_uniaxial_stress": {"[1 1 0], [1 -1 0], [0 1 1], [0 1 -1]": {"HSE06": -1, "DD-r²SCAN": -2, "r²SCAN": -3}, "[1 0 -1]": {"HSE06": 11, "DD-r²SCAN": 10, "r²SCAN": 8}, "[1 0 1]": {"HSE06": 2, "DD-r²SCAN": 1, "r²SCAN": 0}}}}, {"charge": 0, "net_spin_μB": 1, "structure_in_HSE06": {"point_group_within_0.04_Å": "m", "in_words": "One Li has 6 O at 2.08 to 2.24 Å, 6 Mg at 2.85 to 2.92 Å and 1 Ti at 3.00 Å, and lies on a site of Mg, which in the perfect crystal has 6 neighbours at a mean 2.10 Å. One Ti has 6 O at 1.97 to 2.13 Å, and lies on a site of Mg, which in the perfect crystal has 6 neighbours at a mean 2.10 Å. The largest moments, in μB, are 0.85 on Ti.", "nearest_atoms_Å": ["Ti -1.07 -1.05 0.00", "Li 1.07 1.05 0.00", "O -1.17 0.92 0.00", "O 0.98 -1.15 0.00", "O -1.11 -3.12 0.00", "O 3.15 1.00 0.00", "O -1.10 -1.09 2.09", "O -1.10 -1.09 -2.09", "O 0.99 3.15 0.00", "O -3.20 -1.10 0.00", "O 0.99 1.00 2.15", "O 0.99 1.00 -2.15", "Mg 3.07 3.08 0.00", "Mg 3.07 1.01 2.07", "Mg 3.07 1.01 -2.07", "Mg 1.00 3.08 -2.07", "Mg 1.00 3.08 2.07", "Mg 3.09 -1.06 0.00"]}, "Bader_charges_and_volumes_in_HSE06": "Li +0.89 e and 2.9 Å³; Ti +2.01 e and 7.8 Å³", "elastic_dipole_eV": {"HSE06": [1.0, -0.7, 1.6, 0.0, 0.0, 0.0], "DD-r²SCAN": [1.5, -0.4, 2.1, 0.0, 0.0, -0.1], "r²SCAN": [1.1, -0.8, 1.7, 0.0, 0.0, -0.1]}, "relaxation_volume_Å3": {"HSE06": 0.6, "DD-r²SCAN": 1.0, "r²SCAN": 0.6}, "slopes_of_the_formation_energy": {"meV_per_%_of_biaxial_strain": {"(0 0 1)": {"HSE06": 7, "DD-r²SCAN": 1, "r²SCAN": 7}, "(0 1 0)": {"HSE06": -30, "DD-r²SCAN": -38, "r²SCAN": -33}, "(1 0 0)": {"HSE06": -2, "DD-r²SCAN": -8, "r²SCAN": -2}}, "meV_per_%_of_strain_under_uniaxial_stress": {"[1 1 0], [1 -1 0]": {"HSE06": 3, "DD-r²SCAN": 0, "r²SCAN": 3}, "[1 0 -1], [1 0 1]": {"HSE06": -15, "DD-r²SCAN": -18, "r²SCAN": -15}, "[0 1 1], [0 1 -1]": {"HSE06": -1, "DD-r²SCAN": -4, "r²SCAN": -1}}}}, {"charge": -1, "net_spin_μB": 2, "structure_in_HSE06": {"point_group_within_0.04_Å": "mm2", "in_words": "One Li has 6 O at 2.13 to 2.19 Å, 11 Mg at 2.89 to 2.96 Å and 1 Ti at 2.97 Å, and lies on a site of Mg, which in the perfect crystal has 6 neighbours at a mean 2.10 Å. One Ti has 6 O at 2.11 to 2.20 Å, 11 Mg at 2.93 to 3.03 Å and 1 Li at 2.97 Å, and lies on a site of Mg, which in the perfect crystal has 6 neighbours at a mean 2.10 Å. The largest moments, in μB, are 1.60 on Ti.", "nearest_atoms_Å": ["Ti -1.05 -1.05 0.00", "Li 1.05 1.05 0.00", "O -1.15 1.06 0.00", "O 1.06 -1.14 0.00", "O 1.02 3.18 0.00", "O 3.18 1.02 0.00", "O 1.02 1.02 2.16", "O 1.02 1.02 -2.16", "O -3.22 -1.09 0.00", "O -1.09 -3.22 0.00", "O -1.08 -1.08 2.20", "O -1.08 -1.08 -2.20", "Mg 3.09 3.09 0.00", "Mg 1.02 3.09 -2.07", "Mg 1.02 3.09 2.07", "Mg 3.09 1.02 -2.07", "Mg 3.09 1.02 2.07", "Mg -1.05 3.10 0.00", "Mg -1.05 1.02 2.08", "Mg -1.05 1.02 -2.08"]}, "Bader_charges_and_volumes_in_HSE06": "Li +0.89 e and 2.9 Å³; Ti +1.50 e and 9.6 Å³", "elastic_dipole_eV": {"HSE06": [3.3, 3.3, 5.5, 0.0, 0.0, -0.2], "DD-r²SCAN": [4.1, 4.1, 6.3, 0.0, 0.0, -0.3], "r²SCAN": [3.1, 3.1, 5.4, 0.0, 0.0, -0.2]}, "relaxation_volume_Å3": {"HSE06": 3.9, "DD-r²SCAN": 4.3, "r²SCAN": 3.7}, "relaxation_volume_with_the_Fermi_level_at_the_conduction_band_Å3": {"HSE06": -6.5, "DD-r²SCAN": -6.1, "r²SCAN": -6.1}, "slopes_of_the_formation_energy": {"meV_per_%_of_biaxial_strain": {"(0 0 1)": {"HSE06": -31, "DD-r²SCAN": -44, "r²SCAN": -28}, "(0 1 0), (1 0 0)": {"HSE06": -67, "DD-r²SCAN": -79, "r²SCAN": -66}}, "meV_per_%_of_strain_under_uniaxial_stress": {"[1 1 0]": {"HSE06": -12, "DD-r²SCAN": -17, "r²SCAN": -11}, "[1 -1 0]": {"HSE06": -17, "DD-r²SCAN": -24, "r²SCAN": -16}, "[1 0 -1], [0 1 1], [1 0 1], [0 1 -1]": {"HSE06": -32, "DD-r²SCAN": -37, "r²SCAN": -31}}}}], "levels": [{"transition": "(+1/0)", "above_the_valence_band_eV": {"HSE06": 3.53, "DD-r²SCAN": 4.31, "r²SCAN": 3.05}, "growth_of_its_distance_from_the_valence_band_meV_per_GPa": {"HSE06": 5, "DD-r²SCAN": 6, "r²SCAN": 3}, "growth_of_its_distance_from_the_conduction_band_meV_per_GPa": {"HSE06": 60, "DD-r²SCAN": 59, "r²SCAN": 58}}, {"transition": "(0/-1)", "above_the_valence_band_eV": {"HSE06": 5.4, "DD-r²SCAN": 6.43, "r²SCAN": 4.68}, "growth_of_its_distance_from_the_valence_band_meV_per_GPa": {"HSE06": 20, "DD-r²SCAN": 21, "r²SCAN": 19}, "growth_of_its_distance_from_the_conduction_band_meV_per_GPa": {"HSE06": 44, "DD-r²SCAN": 44, "r²SCAN": 42}}], "agreement_of_the_methods": "Each of the defect's volumes and slopes has 3 methods. Of the 18 that aren't close to zero, they agree on every sign, and their range is a median 19% of the largest size. They agree on the order of the charges' volumes.", "series_in_HSE06": {"hydrostatic_pressure": {"volume_change_%": [-1.5, 0.0, 1.5], "pressure_GPa": [2.59, 0.0, -2.42], "band_gap_eV": [6.718, 6.554, 6.395], "charge_+1": {"change_in_formation_energy_meV": [-4, 0, 2], "the_same_at_the_conduction_band_meV": [160, 0, -158], "mean_distance_from_Li_to_its_6_nearest_O_Å": [2.137, 2.151, 2.166], "mean_distance_from_Ti_to_its_6_nearest_O_Å": [1.975, 1.98, 1.985]}, "charge_0": {"change_in_formation_energy_meV": [9, 0, -10], "mean_distance_from_Li_to_its_6_nearest_O_Å": [2.141, 2.155, 2.169], "mean_distance_from_Ti_to_its_6_nearest_O_Å": [2.06, 2.068, 2.075]}, "charge_-1": {"change_in_formation_energy_meV": [60, 0, -60], "mean_distance_from_Li_to_its_6_nearest_O_Å": [2.146, 2.159, 2.173], "mean_distance_from_Ti_to_its_6_nearest_O_Å": [2.15, 2.16, 2.169]}, "(+1/0)_above_the_valence_band_eV": [3.541, 3.529, 3.517], "(0/-1)_above_the_valence_band_eV": [5.454, 5.403, 5.353]}, "biaxial_strain_on_(0 0 1)_unless_another_is_named": {"strain_%": [-2.0, -1.0, 0.0, 1.0, 2.0], "stress_GPa": [-7.76, -3.63, 0.0, 3.2, 6.02], "volume_change_per_unit_strain": 1.36, "band_gap_eV": [6.792, 6.671, 6.554, 6.392, 6.232], "rise_of_the_valence_top_beyond_its_mean_slope_meV": [51, 29, 0, 15, 28], "charge_+1": {"plane": ["(0 1 0)", "(0 1 0)", null, "(0 0 1)", "(0 0 1)"], "change_in_formation_energy_meV": [-1, 9, 0, 7, 1], "the_same_at_the_conduction_band_meV": [236, 126, 0, -155, -321], "mean_distance_from_Li_to_its_6_nearest_O_Å": [2.126, 2.138, 2.151, 2.164, 2.177], "mean_distance_from_Ti_to_its_6_nearest_O_Å": [1.97, 1.975, 1.98, 1.985, 1.989]}, "charge_0": {"plane": ["(0 0 1)", "(0 0 1)", null, "(0 1 0)", "(0 1 0)"], "change_in_formation_energy_meV": [-22, -9, 0, -33, -70], "mean_distance_from_Li_to_its_6_nearest_O_Å": [2.13, 2.143, 2.155, 2.168, 2.181], "mean_distance_from_Ti_to_its_6_nearest_O_Å": [2.055, 2.061, 2.068, 2.076, 2.084]}, "charge_-1": {"plane": ["(0 0 1)", "(0 0 1)", null, "(0 1 0)", "(0 1 0)"], "change_in_formation_energy_meV": [9, 2, 0, -82, -162], "mean_distance_from_Li_to_its_6_nearest_O_Å": [2.135, 2.147, 2.159, 2.172, 2.185], "mean_distance_from_Ti_to_its_6_nearest_O_Å": [2.142, 2.151, 2.16, 2.169, 2.178]}, "(+1/0)_above_the_valence_band_eV": [3.508, 3.511, 3.529, 3.489, 3.458], "(0/-1)_above_the_valence_band_eV": [5.434, 5.414, 5.403, 5.354, 5.311]}, "uniaxial_stress_along_[1 1 0]_unless_another_is_named": {"strain_%": [-1.0, 0.0, 1.0], "stress_GPa": [-3.36, 0.0, 3.15], "volume_change_per_unit_strain": 0.65, "band_gap_eV": [6.59, 6.554, 6.438], "rise_of_the_valence_top_beyond_its_mean_slope_meV": [33, 0, 45], "charge_+1": {"direction": ["[1 0 -1]", null, "[1 1 0]"], "change_in_formation_energy_meV": [20, 0, 43], "the_same_at_the_conduction_band_meV": [56, 0, -74], "mean_distance_from_Li_to_its_6_nearest_O_Å": [2.147, 2.151, 2.158], "mean_distance_from_Ti_to_its_6_nearest_O_Å": [1.978, 1.98, 1.982]}, "charge_0": {"direction": ["[1 1 0]", null, "[1 0 -1]"], "change_in_formation_energy_meV": [-5, 0, -16], "mean_distance_from_Li_to_its_6_nearest_O_Å": [2.149, 2.155, 2.161], "mean_distance_from_Ti_to_its_6_nearest_O_Å": [2.065, 2.068, 2.072]}, "charge_-1": {"direction": ["[1 1 0]", null, "[1 0 -1]"], "change_in_formation_energy_meV": [-21, 0, -79], "mean_distance_from_Li_to_its_6_nearest_O_Å": [2.154, 2.159, 2.165], "mean_distance_from_Ti_to_its_6_nearest_O_Å": [2.156, 2.16, 2.164]}, "(+1/0)_above_the_valence_band_eV": [3.503, 3.529, 3.47], "(0/-1)_above_the_valence_band_eV": [5.387, 5.403, 5.34]}}, "run_times": ["HSE06 relaxation and search for lower states of the perfect supercell, in the DFT code (160 atoms): 27 s on one H100.", "HSE06 relaxation and search for lower states, in the DFT code, 3 runs (160 atoms): 26 to 40 s each on one H100.", "HSE06 relaxations and searches for lower states under strain of the perfect supercell, in the DFT code (160 atoms): 40 s on one H100.", "HSE06 relaxations and searches for lower states under strain of the perfect supercell, in the DFT code, 4 runs (160 atoms): 38 to 82 s each on one H200.", "HSE06 relaxations and searches for lower states under strain, in the DFT code, 3 runs (160 atoms): 154 to 249 s each on one H100.", "DD-r²SCAN relaxation and search for lower states of the perfect supercell, in the DFT code (160 atoms): 33 s on one H200.", "DD-r²SCAN relaxation and search for lower states, in the DFT code, 3 runs (160 atoms): 40 to 68 s each on one H100.", "r²SCAN relaxation and search for lower states of the perfect supercell, in the DFT code (160 atoms): 104 s on 8 vCPUs (AMD EPYC).", "r²SCAN relaxation and search for lower states, in the DFT code, 3 runs (160 atoms): 164 to 403 s each on 8 vCPUs (AMD EPYC 9755)."]}